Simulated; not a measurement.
{"series": "Core-level shifts of the host's atoms around a guest on a site of Ga next to a vacancy of O in crystalline InGaZnO₄, with Ga and Zn ordered in rows", "what_changes": "the guest and the charge, and with them at times the shape or the kind of site", "about": "These values are gathered from the members' own records, and the series may have further members that aren't given here. A pair of members is compared in the methods that have both. The methods disagree on it if two put it in opposite orders, each by more than any stated margin, and it's otherwise too close to tell if one is within that margin. Signs are counted likewise. A percentage is null where the mean size is within the margin. Agreement between methods doesn't show that they're right.", "quantities": [{"quantity": "the O 1s shift of any O that is bonded to H, or else of the defect's own O, or else of the one whose bonds it changes most, or if our count of bonds finds none, of the one within 5.5 Å that has the largest initial-state shift, against its own site in the perfect crystal (or, if it's on none, the mean of the sites), in eV", "methods_and_checks": ["Each is a ΔSCF shift in VASP, with a whole core hole, on r²SCAN's structure in a cell of 168 sites, and is positive for a higher binding energy. A small v is a vacancy. This method missed its lab check: r²SCAN's shifts of hosts' atoms were a mean 56% off those measured for the same bonds at surfaces, at interfaces and in films, mostly too large at charged defects and too small at neutral ones, and its shifts of guests were 89% off. That of Si–H in silicon had the wrong sign, and no metal's line was checked."], "members": [{"member": "Al_Ga–v_O(+2)", "note": "The O is on or near a site of its own, 1.7 Å from the nearest part of the defect, and has 1 Al at 1.73 Å and 2 Zn at 1.99 Å. The empty site of O is of kind 4 of 4, which has 1 Ga at 1.94 Å and 3 In at 2.21 to 2.23 Å in the perfect crystal.", "r²SCAN": 0.4, "HSE06": 0.41, "PBEsol": 0.34}, {"member": "Al_Ga–v_O(0)", "note": "The O is on or near a site of its own, 1.8 Å from the nearest part of the defect, and has 1 Al at 1.76 Å, 2 Zn at 2.00 to 2.01 Å and 1 Ga at 2.23 Å. The empty site of O is of kind 1 of 4, which has 2 Ga at 1.88 to 2.15 Å and 2 Zn at 1.97 Å in the perfect crystal.", "r²SCAN": -0.03, "HSE06": -0.05, "PBEsol": -0.03}, {"member": "Si_Ga–v_O(+1)", "note": "The O is on or near a site of its own, 1.6 Å from the nearest part of the defect, and has 1 Si at 1.63 Å and 2 Zn at 2.05 to 2.06 Å. The empty site of O is of kind 1 of 4, which has 2 Ga at 1.88 to 2.15 Å and 2 Zn at 1.97 Å in the perfect crystal.", "r²SCAN": 0.98, "HSE06": 0.99, "PBEsol": 0.9}, {"member": "Sn_Ga–v_O(+1)", "note": "The O is on or near a site of its own, 2.3 Å from the nearest part of the defect, and has 1 Ga at 1.86 Å, 2 Zn at 2.01 to 2.02 Å and 1 Sn at 2.25 Å. The empty site of O is of kind 1 of 4, which has 2 Ga at 1.88 to 2.15 Å and 2 Zn at 1.97 Å in the perfect crystal.", "r²SCAN": 0.57, "HSE06": 0.58, "PBEsol": 0.55}], "agreement": {"margin": 0.1, "all methods": {"on_each_member's_sign": {"agree": 3, "disagree": 0, "too_close_to_tell": 1}, "on_each_pair's_order": {"agree": 6, "disagree": 0}}, "HSE06 against r²SCAN": {"on_each_member's_sign": {"agree": 3, "disagree": 0, "too_close_to_tell": 1}, "on_each_pair's_order": {"agree": 6, "disagree": 0}, "mean_difference": 0.0025, "mean_absolute_difference_as_percent_of_the_mean_size": 2.5, "mean_absolute_difference_in_changes_between_members_as_percent_of_their_mean_size": 2.8}, "PBEsol against r²SCAN": {"on_each_member's_sign": {"agree": 3, "disagree": 0, "too_close_to_tell": 1}, "on_each_pair's_order": {"agree": 6, "disagree": 0}, "mean_difference": -0.04, "mean_absolute_difference_as_percent_of_the_mean_size": 8.1, "mean_absolute_difference_in_changes_between_members_as_percent_of_their_mean_size": 8.7}}}, {"quantity": "the Ga 2p shift of the defect's own Ga, or else of the one whose bonds it changes most, or if our count of bonds finds none, of the one within 5.5 Å that has the largest initial-state shift, against its own site in the perfect crystal (or, if it's on none, the mean of the sites), in eV", "methods_and_checks": ["Each is a ΔSCF shift in VASP, with a whole core hole, on r²SCAN's structure in a cell of 168 sites, and is positive for a higher binding energy. A small v is a vacancy. This method missed its lab check: r²SCAN's shifts of hosts' atoms were a mean 56% off those measured for the same bonds at surfaces, at interfaces and in films, mostly too large at charged defects and too small at neutral ones, and its shifts of guests were 89% off. That of Si–H in silicon had the wrong sign, and no metal's line was checked."], "members": [{"member": "Al_Ga–v_O(0)", "note": "The Ga is on or near a site of its own, 1.6 Å from the nearest part of the defect, and has 4 O at 1.95 to 2.23 Å. The empty site of O is of kind 1 of 4, which has 2 Ga at 1.88 to 2.15 Å and 2 Zn at 1.97 Å in the perfect crystal.", "r²SCAN": -0.37, "HSE06": -0.39, "PBEsol": -0.31}, {"member": "Si_Ga–v_O(+1)", "note": "The Ga is on or near a site of its own, 1.6 Å from the nearest part of the defect, and has 4 O at 1.93 to 2.49 Å. The empty site of O is of kind 1 of 4, which has 2 Ga at 1.88 to 2.15 Å and 2 Zn at 1.97 Å in the perfect crystal.", "r²SCAN": -0.01, "HSE06": -0.02, "PBEsol": 0.04}], "agreement": {"margin": 0.1, "all methods": {"on_each_member's_sign": {"agree": 1, "disagree": 0, "too_close_to_tell": 1}, "on_each_pair's_order": {"agree": 1, "disagree": 0}}, "HSE06 against r²SCAN": {"on_each_member's_sign": {"agree": 1, "disagree": 0, "too_close_to_tell": 1}, "on_each_pair's_order": {"agree": 1, "disagree": 0}, "mean_difference": -0.015, "mean_absolute_difference_as_percent_of_the_mean_size": 7.9, "mean_absolute_difference_in_changes_between_members_as_percent_of_their_mean_size": 2.8}, "PBEsol against r²SCAN": {"on_each_member's_sign": {"agree": 1, "disagree": 0, "too_close_to_tell": 1}, "on_each_pair's_order": {"agree": 1, "disagree": 0}, "mean_difference": 0.055, "mean_absolute_difference_as_percent_of_the_mean_size": 28.9, "mean_absolute_difference_in_changes_between_members_as_percent_of_their_mean_size": 2.8}}}]}